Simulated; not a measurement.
{"material": "Pnma BaCeO₃(001) on P3₁21 Te(10-10)", "family": "junctions of semiconductors and insulators", "design": {"substrate": "Te", "film": "BaCeO3", "fit": 1}, "method": "One abrupt interface between two stoichiometric slabs in vacuum, at 0 K, with the film strained to the substrate. Indices are on the axes of each space group's standard setting. Each crystal was relaxed beforehand in r²SCAN+rVV10 in VASP. The learned potential PET-MAD ranked its faces and endings, and with D3 chose the arrangement, and but for magnetic metals and some other magnets set the film's thinning and inner displacements and each slab's far face, which DFT holds as they are. r²SCAN+rVV10 in our DFT code (PAW, 480 eV, dipole correction) relaxed up to 6 Å on each side of the interface, and the same atoms of each slab alone, for up to three pairs of endings. The values are those of the pair with the highest work of separation less the cost of its two cuts, which is the potential's less what the bare slabs gain in DFT. Band edges are those of the unstrained bulk crystals in HSE06, plus any spin–orbit shift from r²SCAN in VASP, lined up by the atoms' potentials in each slab's middle, and followed to the interface along any field there.", "check_against_measurements": {"summary": "The valence offsets were compared with published measurements on 103 pairs, whatever face was measured, and the conduction offsets on 40, many of them derived from measured gaps. They were 0.91 and 0.93 eV off (root mean square). Half of the valence offsets were within 0.38 eV, but 19 missed by over 1 eV, and the worst by 3.9 eV. Sorted afterwards, those with a face that is said to be made neutral by a partly filled plane, or with a warning of a field, did no better than predicting no change, and those with a gap of over 6 eV were about 1.2 eV off. The work and the dipole are unchecked. About a fifth of the library was added after this comparison: most of its magnets, ordered alloys and semimetals, every crystal of over 24 atoms, and those with Pr, Nd or a noble gas.", "properties": {"valence offset": {"bar": "missed, with a mean error in a change of 0.92 eV, against a bar of 0.35 and 1.76 for predicting no change", "least_change_taken_as_resolved": "0.95 eV"}, "conduction offset": {"bar": "missed, with a mean error in a change of 0.70 eV, against a bar of 0.35 and 1.42 for predicting no change", "least_change_taken_as_resolved": "0.95 eV"}}}, "warnings": ["Nothing tests how far the two crystals would react in time, or whether this interface could be grown. Other faces, endings or oxygen contents can give very different values."], "caution": "Some of these results are doubtful; see the notes after them.", "substrate": {"formula": "Te", "space_group": "P3_121", "lattice_lengths_A": [4.467, 4.467, 5.95], "face": "(10-10)", "cells_in_the_ending": 1, "outer_planes_before_relaxing": "Te, Te at 1.0 Å, Te at 2.1 Å", "hse06_gap_eV": 0.41, "r2scan_rvv10_gap_without_spin_orbit_coupling_eV": 0.34, "spin_orbit_coupling_included": true, "bare_ionisation_energy_eV": 4.7, "bare_electron_affinity_eV": 4.29}, "film": {"formula": "BaCeO3", "space_group": "Pnma", "lattice_lengths_A": [6.209, 8.765, 6.233], "face": "(001)", "cells_in_the_ending": 1, "outer_planes_before_relaxing": "O₂, O at 0.9 Å, Ba₂Ce₂ at 1.4 Å, O at 1.9 Å", "on_the_relaxed_bare_face": "each element's outermost atom lies at a depth of 0.0 Å for O, 0.9 Å for Ce and 1.0 Å for Ba", "note": "The lattice lengths are the unstrained crystal's, and the bare levels the strained film's.", "hse06_gap_eV": 3.9, "r2scan_rvv10_gap_without_spin_orbit_coupling_eV": 2.53, "spin_orbit_coupling_included": true, "bare_ionisation_energy_eV": 6.11, "bare_electron_affinity_eV": 2.21}, "fit": "1 cell of BaCeO₃(001) on 2 of Te(10-10), with [100] along [0001], in 53.2 Å² and 96 atoms; the film is strained by +1.9% and −4.2% in the plane and +1.2% along its normal", "values": {"valence_offset_eV": -2.4, "conduction_offset_eV": 1.08, "work_of_separation_J_per_m2": 0.62, "shortest_distance_across_A": 2.36, "interface_dipole_eV": -1.0, "alignment": "straddling (type I), with the lower conduction edge in Te and the higher valence edge in Te"}, "standard_errors": {}, "definitions": {"valence_offset_eV": "The film's valence edge less the substrate's.", "conduction_offset_eV": "The film's conduction edge less the substrate's.", "work_of_separation_J_per_m2": "The energy to part the interface into two relaxed slabs, with the film still strained.", "shortest_distance_across_A": "The shortest distance between an atom of the substrate and one of the film.", "interface_dipole_eV": "How far joining raises the film's levels against the substrate's, from where a common vacuum level puts them."}, "search": ["the learned potential PET-MAD, with D3's dispersion, relaxed 96 placings of 3 pairs of endings, and has a work of separation of 0.76 J/m² for this one", "Te ends, before relaxing and in one cell of its face, in Te, Te at 1.0 Å, Te at 2.1 Å", "BaCeO₃ ends, before relaxing and in one cell of its face, in O₂, O at 0.9 Å, Ba₂Ce₂ at 1.4 Å, O at 1.9 Å"], "other_endings": ["in the same DFT with BaCeO₃ ending in O₂, O at 1.2 Å, Ba₂Ce₂ at 1.7 Å, O at 2.2 Å, which ranks 0.05 J/m² behind: valence offset −2.50 eV, conduction offset +0.99 eV, dipole −1.01 eV and work of separation 0.61 J/m², with a bare ionisation energy of 6.19 eV for BaCeO₃ and O–Te nearest across (its joined cell's furthest atom, of O, moved 1.12 Å)", "in the same DFT with BaCeO₃ ending in O, O at 0.4 Å, O at 1.2 Å, Ba₂Ce₂ at 1.7 Å (the cut goes through a plane of O₂, and leaves it partly filled, with O), which ranks 0.20 J/m² behind: valence offset −2.39 eV, conduction offset +1.10 eV, dipole −0.95 eV and work of separation 0.45 J/m², with a bare ionisation energy of 6.14 eV for BaCeO₃ and O–Te nearest across (its joined cell's furthest atom, of O, moved 1.07 Å; less sure, for an unsettled relaxation)"], "bonding": "shortest distance across 2.36 Å (O–Te, the film's atom first); contacts within 1.17 times their covalent radii and 0.7 Å of both atoms' shortest: O–Te 3.8 per nm² at 2.36–2.37 Å, Ba–Te 3.8 per nm² at 4.09–4.12 Å", "structure": {"cell_A": [[0.0, 5.95, 0.0], [-8.933, 0.0, 0.0], [0.0, 0.0, 56.0]], "symbols": "Te Te Te Te Te Te Te Te Te Te Te Te Te Te Te Te Te Te Te Te Te Te Te Te Te Te Te Te Te Te Te Te Te Te Te Te O O O Ba Ce Ce Ba O O O O O O Ba Ce Ce Ba O O O O O O Ba Ce Ce Ba O O O O O O Ba Ce Ce Ba O O O O O O Ba Ce Ce Ba O O O O O O Ba Ce Ce Ba O O O", "substrate_atoms": 36, "positions_from_the_learned_potential_A": [[-1.72, 5.84, 7.55], [-3.4, 1.9, 8.46], [-1.65, 3.88, 9.57], [-3.89, 5.94, 11.47], [-1.18, 1.98, 12.48], [-3.87, 3.97, 13.51], [-1.64, 0.0, 15.32], [-3.42, 1.98, 16.35], [-1.64, 3.97, 17.38], [-3.87, 0.0, 19.19], [-1.18, 1.98, 20.22], [-3.87, 3.97, 21.24], [-1.64, 0.0, 23.06], [-3.42, 1.98, 24.09], [-1.65, 3.99, 25.1], [-3.9, 0.08, 26.98], [-1.39, 1.89, 27.98], [-3.87, 3.96, 28.92], [-6.18, 5.84, 7.55], [-7.86, 1.9, 8.46], [-6.12, 3.88, 9.57], [-8.36, 5.94, 11.47], [-5.65, 1.98, 12.48], [-8.34, 3.97, 13.51], [-6.11, 0.0, 15.32], [-7.88, 1.98, 16.35], [-6.11, 3.97, 17.38], [-8.34, 0.0, 19.19], [-5.65, 1.98, 20.22], [-8.34, 3.97, 21.24], [-6.11, 0.0, 23.06], [-7.88, 1.98, 24.09], [-6.11, 3.98, 25.09], [-8.37, 0.08, 27.0], [-5.84, 1.9, 27.97], [-8.4, 3.95, 28.93], [-3.81, 4.75, 48.44], [-8.4, 4.75, 48.45], [-6.11, 2.51, 47.98], [-1.64, 5.84, 47.55], [-8.29, 2.92, 47.59], [-3.92, 2.92, 47.58], [-6.11, 5.79, 47.6], [-1.64, 2.65, 47.36], [-4.13, 1.12, 46.18], [-8.09, 1.13, 46.17], [-4.23, 3.96, 45.7], [-7.96, 3.97, 45.72], [-1.64, 5.61, 44.92], [-6.1, 2.65, 44.44], [-8.34, 5.74, 44.43], [-3.87, 5.75, 44.43], [-1.63, 2.84, 44.45], [-6.11, 5.84, 43.96], [-3.48, 1.5, 43.05], [-8.75, 1.44, 43.0], [-3.49, 4.47, 42.64], [-8.76, 4.41, 42.69], [-6.11, 2.84, 41.76], [-1.64, 5.84, 41.3], [-8.34, 2.77, 41.27], [-3.88, 2.77, 41.27], [-6.11, 5.65, 41.23], [-1.65, 2.7, 40.77], [-4.27, 1.07, 39.89], [-7.94, 1.13, 39.84], [-4.27, 4.05, 39.49], [-7.92, 4.12, 39.54], [-1.65, 5.67, 38.61], [-6.11, 2.67, 38.15], [-8.34, 5.75, 38.11], [-3.88, 5.75, 38.11], [-1.64, 2.87, 38.08], [-6.11, 5.82, 37.62], [-3.48, 1.5, 36.74], [-8.75, 1.44, 36.7], [-3.49, 4.47, 36.33], [-8.76, 4.41, 36.38], [-6.11, 2.8, 35.4], [-1.63, 5.84, 34.93], [-8.35, 2.77, 34.94], [-3.87, 2.77, 34.94], [-6.1, 5.64, 34.86], [-1.64, 2.75, 34.5], [-4.03, 0.93, 33.79], [-8.18, 0.93, 33.79], [-4.17, 4.01, 33.13], [-8.05, 4.01, 33.13], [-1.64, 5.65, 32.16], [-6.11, 2.74, 31.62], [-8.33, 5.83, 31.83], [-3.88, 5.83, 31.83], [-1.64, 2.84, 31.81], [-6.11, 5.89, 31.83], [-3.77, 1.68, 30.92], [-8.41, 1.69, 30.92]], "relaxed_positions_A": [[-1.72, 5.84, 7.55], [-3.4, 1.9, 8.46], [-1.65, 3.88, 9.57], [-3.89, 5.94, 11.47], [-1.18, 1.98, 12.48], [-3.87, 3.97, 13.51], [-1.64, 0.0, 15.32], [-3.42, 1.98, 16.35], [-1.64, 3.97, 17.38], [-3.87, 0.0, 19.19], [-1.18, 1.98, 20.22], [-3.87, 3.97, 21.24], [-1.64, 0.0, 23.06], [-3.42, 1.98, 24.09], [-1.62, 3.94, 25.08], [-3.92, -0.15, 27.04], [-1.47, 1.65, 27.95], [-3.95, 3.63, 29.08], [-6.18, 5.84, 7.55], [-7.86, 1.9, 8.46], [-6.12, 3.88, 9.57], [-8.36, 5.94, 11.47], [-5.65, 1.98, 12.48], [-8.34, 3.97, 13.51], [-6.11, 0.0, 15.32], [-7.88, 1.98, 16.35], [-6.11, 3.97, 17.38], [-8.34, 0.0, 19.19], [-5.65, 1.98, 20.22], [-8.34, 3.97, 21.24], [-6.11, 0.0, 23.06], [-7.88, 1.98, 24.09], [-6.09, 3.94, 25.08], [-8.37, -0.15, 27.05], [-5.94, 1.66, 27.95], [-8.43, 3.63, 29.09], [-3.87, 4.95, 48.35], [-8.46, 4.95, 48.36], [-6.17, 2.7, 47.89], [-1.7, 6.03, 47.46], [-8.35, 3.11, 47.51], [-3.98, 3.11, 47.5], [-6.17, 5.99, 47.51], [-1.7, 2.85, 47.27], [-4.19, 1.31, 46.1], [-8.15, 1.32, 46.08], [-4.29, 4.16, 45.61], [-8.02, 4.17, 45.63], [-1.7, 5.8, 44.83], [-6.16, 2.84, 44.35], [-8.4, 5.94, 44.34], [-3.93, 5.94, 44.34], [-1.69, 3.03, 44.37], [-6.17, 6.03, 43.87], [-3.54, 1.7, 42.96], [-8.81, 1.63, 42.91], [-3.55, 4.67, 42.55], [-8.81, 4.61, 42.6], [-6.16, 3.04, 41.68], [-1.7, 6.04, 41.21], [-8.4, 2.97, 41.18], [-3.94, 2.97, 41.18], [-6.17, 5.85, 41.14], [-1.71, 2.9, 40.69], [-4.33, 1.27, 39.8], [-8.0, 1.33, 39.76], [-4.33, 4.25, 39.41], [-7.98, 4.31, 39.45], [-1.7, 5.86, 38.52], [-6.17, 2.87, 38.06], [-8.4, 5.94, 38.03], [-3.93, 5.94, 38.03], [-1.7, 3.07, 37.99], [-6.16, 6.02, 37.53], [-3.54, 1.7, 36.66], [-8.81, 1.63, 36.61], [-3.55, 4.67, 36.24], [-8.81, 4.61, 36.29], [-6.17, 3.02, 35.22], [-1.69, 6.02, 34.84], [-8.42, 2.96, 34.88], [-3.91, 2.97, 34.88], [-6.16, 5.86, 34.79], [-1.7, 2.91, 34.47], [-4.14, 1.18, 33.6], [-8.2, 1.18, 33.59], [-4.09, 4.23, 33.02], [-8.25, 4.24, 33.03], [-1.7, 5.95, 32.02], [-6.16, 2.88, 31.85], [-8.39, 6.0, 31.69], [-3.95, 6.0, 31.69], [-1.7, 2.98, 31.84], [-6.17, 5.94, 31.75], [-3.89, 1.93, 30.74], [-8.43, 1.94, 30.74]], "largest_force_eV_per_A": 0.209}, "notes_on_the_results": {"warnings": ["Relaxation hadn't settled in the joined cell (0.21 eV/Å)."]}, "run_times": ["structure search with the learned potential PET-MAD and D3 (96 atoms): 388 s on 16 vCPUs (AMD EPYC).", "r²SCAN+rVV10 potentials and edges of a bulk crystal in our DFT code (3 atoms): 4 s on 16 vCPUs (AMD EPYC).", "HSE06 band edges of a bulk crystal in our DFT code (3 atoms): 7 s on 16 vCPUs (AMD EPYC).", "r²SCAN+rVV10 potentials and edges of a bulk crystal in our DFT code (20 atoms): 60 s on 16 vCPUs (Intel Xeon).", "HSE06 band edges of a bulk crystal in our DFT code (20 atoms): 95 s on 60 vCPUs (AMD EPYC).", "r²SCAN+rVV10 relaxation of a slab in our DFT code, 11 runs (60 to 96 atoms): 447 to 12,719 s each on 16 vCPUs (AMD EPYC, Intel Xeon).", "r²SCAN+rVV10 single point of a slab in our DFT code, 6 runs (60 to 96 atoms): 244 to 2,866 s each on 16 vCPUs (Intel Xeon).", "r²SCAN+rVV10 relaxation of a slab in our DFT code (36 atoms): 57 s on 16 vCPUs (Intel Xeon).", "r²SCAN+rVV10 single point of a slab in our DFT code (36 atoms): 45 s on 16 vCPUs (Intel Xeon)."]}